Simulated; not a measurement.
{"series": "added X (2.8 per nm², or 1/4 for each (1×1) cell of the unreconstructed face), on bare TiN(100)", "what_changes": "the halogen X", "about": "These values are gathered from the members' own records, and the series may have further members that aren't given here. A pair of members is compared in the methods that have both. The methods disagree on it if two put it in opposite orders, each by more than any stated margin, and it's otherwise too close to tell if one is within that margin. Signs are counted likewise. A percentage is null where the mean size is within the margin. Agreement between methods doesn't show that they're right.", "quantities": [{"quantity": "the mean energy of 1/2 X₂(g) → X(surface), in eV", "methods_and_checks": ["r²SCAN+rVV10, on the lowest structures that a search on learned potentials and DFT's relaxations found. A mean or a change counts from the starting surface. RPBE and rev-vdW-DF2 are single points on the r²SCAN+rVV10 structures and lattice, and of those only rev-vdW-DF2 has dispersion. The cell keeps the untreated lattice, so a modified layer can be strained. Energies have no zero-point, thermal or spin–orbit terms, and none is a barrier. These values haven't been checked against measurements."], "members": [{"member": "F", "note": "The added atoms lie on the surface, and break none of its back bonds.", "r²SCAN+rVV10": -4.62, "RPBE": -4.09, "rev-vdW-DF2": -4.28}, {"member": "Cl", "note": "The added atoms lie on the surface, and break none of its back bonds.", "r²SCAN+rVV10": -2.73, "RPBE": -2.15, "rev-vdW-DF2": -2.41}, {"member": "Br", "note": "The added atoms lie on the surface, and break none of its back bonds.", "r²SCAN+rVV10": -2.4, "RPBE": -1.78, "rev-vdW-DF2": -2.08}, {"member": "I", "note": "The added atoms lie on the surface, and break none of its back bonds.", "r²SCAN+rVV10": -1.96, "RPBE": -1.32, "rev-vdW-DF2": -1.68}], "agreement": {"margin": 0.03, "all methods": {"on_each_member's_sign": {"agree": 4, "disagree": 0}, "on_each_pair's_order": {"agree": 6, "disagree": 0}}, "RPBE against r²SCAN+rVV10": {"on_each_member's_sign": {"agree": 4, "disagree": 0}, "on_each_pair's_order": {"agree": 6, "disagree": 0}, "mean_difference": 0.593, "mean_absolute_difference_as_percent_of_the_mean_size": 20.2, "mean_absolute_difference_in_changes_between_members_as_percent_of_their_mean_size": 4.5}, "rev-vdW-DF2 against r²SCAN+rVV10": {"on_each_member's_sign": {"agree": 4, "disagree": 0}, "on_each_pair's_order": {"agree": 6, "disagree": 0}, "mean_difference": 0.315, "mean_absolute_difference_as_percent_of_the_mean_size": 10.8, "mean_absolute_difference_in_changes_between_members_as_percent_of_their_mean_size": 2.2}}}, {"quantity": "the change of the work function, in eV", "methods_and_checks": ["r²SCAN+rVV10, on the lowest structures that a search on learned potentials and DFT's relaxations found. A mean or a change counts from the starting surface. RPBE and rev-vdW-DF2 are single points on the r²SCAN+rVV10 structures and lattice, and of those only rev-vdW-DF2 has dispersion. The cell keeps the untreated lattice, so a modified layer can be strained. Energies have no zero-point, thermal or spin–orbit terms, and none is a barrier. These values haven't been checked against measurements."], "members": [{"member": "F", "r²SCAN+rVV10": 1.66, "RPBE": 1.63, "rev-vdW-DF2": 1.53}, {"member": "Cl", "r²SCAN+rVV10": 2.39, "RPBE": 2.39, "rev-vdW-DF2": 2.19}, {"member": "Br", "r²SCAN+rVV10": 2.5, "RPBE": 2.48, "rev-vdW-DF2": 2.26}, {"member": "I", "r²SCAN+rVV10": 2.61, "RPBE": 2.58, "rev-vdW-DF2": 2.32}], "agreement": {"margin": 0.03, "all methods": {"on_each_member's_sign": {"agree": 4, "disagree": 0}, "on_each_pair's_order": {"agree": 6, "disagree": 0}}, "RPBE against r²SCAN+rVV10": {"on_each_member's_sign": {"agree": 4, "disagree": 0}, "on_each_pair's_order": {"agree": 6, "disagree": 0}, "mean_difference": -0.02, "mean_absolute_difference_as_percent_of_the_mean_size": 0.9, "mean_absolute_difference_in_changes_between_members_as_percent_of_their_mean_size": 3.4}, "rev-vdW-DF2 against r²SCAN+rVV10": {"on_each_member's_sign": {"agree": 4, "disagree": 0}, "on_each_pair's_order": {"agree": 6, "disagree": 0}, "mean_difference": -0.215, "mean_absolute_difference_as_percent_of_the_mean_size": 9.4, "mean_absolute_difference_in_changes_between_members_as_percent_of_their_mean_size": 17.6}}}, {"quantity": "the energy to take off TiX(g), in eV", "methods_and_checks": ["r²SCAN+rVV10. Each value is one local removal from the lowest structure that a search found, with ligands from within 5 Å. What stays behind was only relaxed, so a value is an upper bound, and can jump by several eV between members with the atom that was within reach and how well its hole heals. All the methods share those structures, so their agreement doesn't make such a jump a trend in etching. None has been checked against a measurement. RPBE and rev-vdW-DF2 are single points on the r²SCAN+rVV10 structures and lattice, and of those only rev-vdW-DF2 has dispersion. The cell keeps the untreated lattice, so a modified layer can be strained. Energies have no zero-point, thermal or spin–orbit terms, and none is a barrier."], "members": [{"member": "F", "note": "Bonds cut: 5 Ti–N. It had 1 of its 1 ligand already.", "r²SCAN+rVV10": 7.67, "RPBE": 6.73, "rev-vdW-DF2": 7.94}, {"member": "Cl", "note": "Bonds cut: 5 Ti–N. It had 1 of its 1 ligand already.", "r²SCAN+rVV10": 7.67, "RPBE": 6.72, "rev-vdW-DF2": 8.03}, {"member": "Br", "note": "Bonds cut: 5 Ti–N. It had 1 of its 1 ligand already.", "r²SCAN+rVV10": 7.71, "RPBE": 6.73, "rev-vdW-DF2": 8.09}, {"member": "I", "note": "Bonds cut: 5 Ti–N. It had 1 of its 1 ligand already.", "r²SCAN+rVV10": 7.8, "RPBE": 6.75, "rev-vdW-DF2": 8.2}], "agreement": {"margin": 0.03, "all methods": {"on_each_member's_sign": {"agree": 4, "disagree": 0}, "on_each_pair's_order": {"agree": 0, "disagree": 0, "too_close_to_tell": 6}}, "RPBE against r²SCAN+rVV10": {"on_each_member's_sign": {"agree": 4, "disagree": 0}, "on_each_pair's_order": {"agree": 0, "disagree": 0, "too_close_to_tell": 6}, "mean_difference": -0.98, "mean_absolute_difference_as_percent_of_the_mean_size": 12.7, "mean_absolute_difference_in_changes_between_members_as_percent_of_their_mean_size": 83.7}, "rev-vdW-DF2 against r²SCAN+rVV10": {"on_each_member's_sign": {"agree": 4, "disagree": 0}, "on_each_pair's_order": {"agree": 5, "disagree": 0, "too_close_to_tell": 1}, "mean_difference": 0.352, "mean_absolute_difference_as_percent_of_the_mean_size": 4.6, "mean_absolute_difference_in_changes_between_members_as_percent_of_their_mean_size": 95.3}}}]}